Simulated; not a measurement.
{"formula": "SrPd(SeO3)2", "space_group": "C2/c", "property": "Bader charges", "method": {"name": "r²SCAN, with Bader's analysis of the density", "program": "our DFT code", "known_error": "In our tests on over 100 crystals, our DFT code's and VASP's mean charges of an element differed by 0.01 e in the median, and by about 0.3 e at most, in perchlorates, where our DFT code's match a calculation with all the electrons."}, "notes": ["Sites are numbered by element in the order of the structure's list, and are given only where an element's atoms differ by 0.05 e or more.", "A Bader charge is not an oxidation state: in a salt it's usually smaller, and in an alloy it also counts how the atoms share the space.", "Our own script averages the atoms' charges, and gives any maximum of the density on a bond between two like atoms of a non-metal or metalloid to those atoms.", "The remaining notes are on the crystal's structure and ground state.", "In our tests on compounds of Rh, Ir, Pd, Pt or Au with oxygen or a halogen, the gap in r²SCAN was typically 30 to 50% narrower than HSE06's, which may itself be too wide."], "values": {"mean_charges_e": {"Sr": 1.71, "Pd": 0.91, "Se": 2.02, "O": -1.11}, "charges_of_unlike_sites_e": {"O1": -1.08, "O2": -1.07, "O3": -1.18}, "mean_basin_volumes_Å3": {"Sr": 17.5, "Pd": 17.4, "Se": 15.0, "O": 15.7}}, "structure": {"cell": {"a": 8.161, "b": 5.187, "c": 15.038, "beta": 91.53}, "sites": [["Sr", "4e", 0, 0.0587, 0.25], ["Pd", "4a", 0, 0, 0], ["Se", "8f", 0.1423, 0.4924, 0.0946], ["O", "8f", 0.0484, 0.2122, 0.6099], ["O", "8f", 0.0325, 0.2977, 0.4147], ["O", "8f", 0.2005, 0.4278, 0.1993]], "relaxed_in": "r²SCAN", "starting_structure": "a guess, made by putting other elements into another crystal's structure, and relaxing or resizing it with learned potentials"}, "ground_state": {"method": "r²SCAN", "program": "our DFT code", "energy_above_hull_meV_per_atom": 0, "magnetic_order": "none"}, "run_times": {"this_property": ["Our DFT code, r²SCAN single point with Bader charges (20 atoms, 128 k-points): 11 s on 16 vCPUs (AMD EPYC)."]}}